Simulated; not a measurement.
{"property": "how strain changes a point defect's energies", "host": "silicon", "formula": "Si", "defect": "Se on a site of Si paired with Zn on a site of Si", "symbol": "Se_Si–Zn_Si", "method": "Plane-wave PAW DFT, in a supercell of 256 sites with one k-point away from Γ, Gaussian smearing of 0.01 eV and no symmetry, at 0 K and without vibrations, dispersion or spin–orbit coupling. Each charge starts from its own lowest site, structure and spin, which a search of many sites, rebonded shapes and random moves had found in r²SCAN and HSE06, without strain and with an older build. HSE06 relaxed the atoms to 0.005 eV/Å without strain, and to 0.01 at each strain of the series. DD-r²SCAN and r²SCAN each moved the atoms again, without strain. Each method has its own lattice and elastic constants, and its cutoff's middle is 390 eV in HSE06, 450 eV in DD-r²SCAN and 450 eV in r²SCAN. DD-r²SCAN is a dielectric-dependent global hybrid on r²SCAN, whose 8.5% of exact exchange is the inverse of r²SCAN's optical permittivity. G₀W₀ gives only the slope of the host's gap, on r²SCAN's orbitals and lattice and among 6×6×6 k-points, and warned that its gap or screening isn't converged. Each relaxed cell was searched for lower electronic states, with an open shell's net spin held. A strained one starts from the unstrained structure and magnetic order, so another form may come lower under strain. Dipoles come from the stress less the perfect supercell's, averaged over the defect's own symmetry. Charged formation energies have Kumagai and Oba's correction, with r²SCAN's static permittivity and its slope in the strain. Their dipoles take the band edge's own slope, in place of the program's estimated offset.", "known_error": "Against measurements, and as a share of their mean size, HSE06 missed the volumes of 12 dopants in Si, Ge, GaAs and diamond by 20% on average, the pressure shifts of 16 levels in Si, Ge, GaAs and InP by 19%, and the traceless dipoles of 6 defects in Si and diamond by 26%, with every clear sign right. Most of those levels' shifts are largely the band's own. No other host was checked, and so no oxide or nitride.", "definitions": "Strain and stress are positive in tension. The conventional cell's a lies along x and its b in the plane of x and y, and tensors are listed as xx, yy, zz, yz, xz and xy. The elastic dipole is minus the formation energy's slope in the strain, with the atoms' chemical potentials fixed. The relaxation volume is that energy's slope in the pressure, where 1 Å³ is 6.24 meV/GPa. It's the crystal's change of volume at a fixed number of sites. An atom's listed neighbours are only its nearest, and may leave out bonds that are over about a tenth longer. A charged defect's values depend on where its electrons go, and have the Fermi level tied to the valence band's top unless they name the conduction band. Where a strain splits either edge, dipoles and slopes take its mean, while the series takes the highest valence state and the lowest conduction one. Under biaxial strain the crystal is a film on the named plane with a free face, and under uniaxial stress a bar along the named direction with free sides, both by linear elasticity. Slopes are for the printed orientation under each equivalent plane or direction. The series takes at each sign the one that lowers the energy most, as if the defect could turn. Each charge is oriented and turned by itself, so the difference of two charges' printed slopes needn't be a level's.", "notes": [], "host_crystal": {"space_group": "Fd-3m", "a_b_c_Å": {"HSE06": [5.439, 5.439, 5.439], "DD-r²SCAN": [5.438, 5.438, 5.438], "r²SCAN": [5.444, 5.444, 5.444]}, "volume_per_atom_Å3": {"HSE06": 20.11, "DD-r²SCAN": 20.1, "r²SCAN": 20.17}, "bulk_modulus_GPa": {"HSE06": 98, "DD-r²SCAN": 99, "r²SCAN": 97}, "elastic_constants_in_HSE06_GPa": {"C11": 169, "C12": 63, "C44": 81}, "band_gap_eV": {"HSE06": 1.14, "DD-r²SCAN": 1.13, "r²SCAN": 0.77}, "gap_under_pressure_meV_per_GPa": {"HSE06": -17.8, "DD-r²SCAN": -17.0, "r²SCAN": -17.7, "G₀W₀": -15.4}, "dipole_to_add_per_unit_charge_for_the_conduction_band_in_HSE06_eV": [-1.7, -1.7, -1.7, 0.0, 0.0, 0.0]}, "states": [{"charge": 1, "net_spin_μB": 1, "structure_in_HSE06": {"point_group_within_0.04_Å": "m", "in_words": "One Se has 3 Si at 2.44 to 2.45 Å and 1 Zn at 2.62 Å, and lies on a site of Si, which in the perfect crystal has 4 neighbours at a mean 2.35 Å. One Zn has 3 Si at 2.35 to 2.46 Å and 1 Se at 2.62 Å, and lies 0.19 Å from a site of Si, which in the perfect crystal has 4 neighbours at a mean 2.35 Å. The largest moments, in μB, are 0.22 on Si and 0.14 on Zn.", "nearest_atoms_Å": ["Se -0.74 0.74 0.78", "Zn 0.74 -0.74 -0.78", "Si 2.11 0.74 -1.99", "Si -0.74 -2.11 -1.99", "Si -2.14 -0.71 2.16", "Si 0.71 2.14 2.16", "Si -2.13 2.13 -0.67", "Si 2.09 -2.09 0.77"]}, "Bader_charges_and_volumes_in_HSE06": "Se -1.08 e and 29.0 Å³; Zn +0.24 e and 17.6 Å³", "elastic_dipole_eV": {"HSE06": [5.5, 5.5, 2.8, 2.3, -2.3, 1.6], "DD-r²SCAN": [5.1, 5.1, 2.3, 2.3, -2.3, 1.6], "r²SCAN": [4.9, 4.9, 2.1, 2.3, -2.3, 1.6]}, "relaxation_volume_Å3": {"HSE06": 7.5, "DD-r²SCAN": 6.7, "r²SCAN": 6.6}, "relaxation_volume_with_the_Fermi_level_at_the_conduction_band_Å3": {"HSE06": 4.7, "DD-r²SCAN": 4.0, "r²SCAN": 3.8}, "slopes_of_the_formation_energy": {"meV_per_%_of_biaxial_strain": {"(0 0 1)": {"HSE06": -89, "DD-r²SCAN": -85, "r²SCAN": -82}, "(0 1 0), (1 0 0)": {"HSE06": -42, "DD-r²SCAN": -36, "r²SCAN": -34}}, "meV_per_%_of_strain_under_uniaxial_stress": {"[1 1 0]": {"HSE06": -59, "DD-r²SCAN": -57, "r²SCAN": -55}, "[1 -1 0]": {"HSE06": -24, "DD-r²SCAN": -22, "r²SCAN": -22}, "[1 0 -1], [0 1 1]": {"HSE06": -44, "DD-r²SCAN": -42, "r²SCAN": -40}, "[1 0 1], [0 1 -1]": {"HSE06": 4, "DD-r²SCAN": 8, "r²SCAN": 8}}}}, {"charge": 0, "net_spin_μB": 0, "structure_in_HSE06": {"point_group_within_0.04_Å": "3m", "in_words": "One Zn has 3 Si at 2.34 Å and 1 Se at 2.63 Å, and lies 0.20 Å from a site of Si, which in the perfect crystal has 4 neighbours at a mean 2.35 Å. One Se has 3 Si at 2.44 Å and 1 Zn at 2.63 Å, and lies on a site of Si, which in the perfect crystal has 4 neighbours at a mean 2.35 Å.", "nearest_atoms_Å": ["Se -0.76 0.76 0.76", "Zn 0.76 -0.76 -0.76", "Si -0.76 -2.02 -2.02", "Si 2.02 0.76 -2.02", "Si 2.02 -2.02 0.76", "Si 0.69 2.15 2.15", "Si -2.15 2.15 -0.69", "Si -2.15 -0.69 2.15"]}, "Bader_charges_and_volumes_in_HSE06": "Zn +0.24 e and 17.0 Å³; Se -1.09 e and 28.8 Å³", "elastic_dipole_eV": {"HSE06": [4.0, 4.0, 4.0, -0.3, 0.3, 0.3], "DD-r²SCAN": [3.6, 3.6, 3.6, -0.3, 0.3, 0.3], "r²SCAN": [3.5, 3.5, 3.5, -0.3, 0.3, 0.3]}, "relaxation_volume_Å3": {"HSE06": 6.5, "DD-r²SCAN": 5.8, "r²SCAN": 5.8}, "slopes_of_the_formation_energy": {"meV_per_%_of_biaxial_strain": {"(0 0 1), (0 1 0), (1 0 0)": {"HSE06": -50, "DD-r²SCAN": -45, "r²SCAN": -44}}, "meV_per_%_of_strain_under_uniaxial_stress": {"[1 1 0], [1 0 1], [0 1 -1]": {"HSE06": -26, "DD-r²SCAN": -24, "r²SCAN": -24}, "[1 -1 0], [1 0 -1], [0 1 1]": {"HSE06": -20, "DD-r²SCAN": -18, "r²SCAN": -18}}}}], "levels": [{"transition": "(+1/0)", "notes": ["In r²SCAN it lies outside the gap."], "above_the_valence_band_eV": {"HSE06": 0.04, "DD-r²SCAN": 0.03, "r²SCAN": -0.1}, "growth_of_its_distance_from_the_valence_band_meV_per_GPa": {"HSE06": -6, "DD-r²SCAN": -6, "r²SCAN": -5}, "growth_of_its_distance_from_the_conduction_band_meV_per_GPa": {"HSE06": -11, "DD-r²SCAN": -11, "r²SCAN": -13}}], "agreement_of_the_methods": "Each of the defect's volumes and slopes has 3 methods. Of the 14 that aren't close to zero, they agree on every sign, and their range is a median 12% of the largest size. They agree on the order of the charges' volumes.", "series_in_HSE06": {"hydrostatic_pressure": {"volume_change_%": [-1.5, 0.0, 1.5], "pressure_GPa": [1.52, 0.0, -1.42], "band_gap_eV": [1.109, 1.136, 1.162], "charge_+1": {"change_in_formation_energy_meV": [68, 0, -70], "the_same_at_the_conduction_band_meV": [41, 0, -44], "mean_distance_from_Se_to_its_3_nearest_Si_Å": [2.431, 2.444, 2.456], "mean_distance_from_Zn_to_its_3_nearest_Si_Å": [2.372, 2.386, 2.4]}, "charge_0": {"change_in_formation_energy_meV": [58, 0, -61], "mean_distance_from_Zn_to_its_3_nearest_Si_Å": [2.329, 2.34, 2.351], "mean_distance_from_Se_to_its_3_nearest_Si_Å": [2.424, 2.436, 2.449]}, "(+1/0)_above_the_valence_band_eV": [0.029, 0.039, 0.049]}, "biaxial_strain_on_(0 0 1)_unless_another_is_named": {"strain_%": [-2.0, -1.0, 0.0, 1.0, 2.0], "stress_GPa": [-3.92, -1.9, 0.0, 1.8, 3.49], "volume_change_per_unit_strain": 1.26, "band_gap_eV": [0.89, 1.015, 1.136, 0.965, 0.799], "rise_of_the_valence_top_beyond_its_mean_slope_meV": [97, 46, 0, 86, 169], "what_spin–orbit_coupling_would_add_to_that_rise_meV": [0, 0, 0, -14, -16], "charge_+1": {"plane": ["(0 1 0)", "(0 1 0)", null, "(0 0 1)", "(0 0 1)"], "change_in_formation_energy_meV": [103, 60, 0, -10, -34], "the_same_at_the_conduction_band_meV": [-143, -61, 0, -181, -371], "mean_distance_from_Se_to_its_3_nearest_Si_Å": [2.422, 2.433, 2.444, 2.454, 2.465], "mean_distance_from_Zn_to_its_3_nearest_Si_Å": [2.36, 2.371, 2.386, 2.396, 2.407]}, "charge_0": {"change_in_formation_energy_meV": [82, 46, 0, -54, -118], "mean_distance_from_Zn_to_its_3_nearest_Si_Å": [2.322, 2.331, 2.34, 2.35, 2.36], "mean_distance_from_Se_to_its_3_nearest_Si_Å": [2.415, 2.426, 2.436, 2.447, 2.458]}, "(+1/0)_above_the_valence_band_eV": [0.018, 0.024, 0.039, -0.005, -0.045], "notes": ["At +1% and +2%, (+1/0) lies in the valence band, so the charge +1 isn't stable in the gap there, though the supercell holds it."]}, "uniaxial_stress_along_[1 1 0]_unless_another_is_named": {"strain_%": [-1.0, 0.0, 1.0], "stress_GPa": [-1.76, 0.0, 1.7], "volume_change_per_unit_strain": 0.59, "band_gap_eV": [1.027, 1.136, 1.048], "rise_of_the_valence_top_beyond_its_mean_slope_meV": [74, 0, 40], "what_spin–orbit_coupling_would_add_to_that_rise_meV": [-13, 0, -5], "charge_+1": {"direction": ["[1 0 1]", null, "[1 1 0]"], "change_in_formation_energy_meV": [42, 0, -20], "the_same_at_the_conduction_band_meV": [-67, 0, -108], "mean_distance_from_Se_to_its_3_nearest_Si_Å": [2.436, 2.444, 2.451], "mean_distance_from_Zn_to_its_3_nearest_Si_Å": [2.375, 2.386, 2.393]}, "charge_0": {"direction": ["[1 -1 0]", null, "[1 1 0]"], "change_in_formation_energy_meV": [18, 0, -28], "mean_distance_from_Zn_to_its_3_nearest_Si_Å": [2.338, 2.34, 2.347], "mean_distance_from_Se_to_its_3_nearest_Si_Å": [2.433, 2.436, 2.444]}, "(+1/0)_above_the_valence_band_eV": [0.015, 0.039, 0.031]}}, "run_times": ["HSE06 relaxation and search for lower states of the perfect supercell, in the DFT code (256 atoms): 30 s on one H200.", "HSE06 relaxation and search for lower states, in the DFT code, 2 runs (256 atoms): 43 to 70 s each on one H100.", "HSE06 relaxations and searches for lower states under strain of the perfect supercell, in the DFT code, 3 runs (256 atoms): 59 to 105 s each on one H100.", "HSE06 relaxations and searches for lower states under strain of the perfect supercell, in the DFT code, 3 runs (256 atoms): 61 to 65 s each on one H200.", "HSE06 relaxations and searches for lower states under strain, in the DFT code, 2 runs (256 atoms): 281 to 302 s each on one H100.", "DD-r²SCAN relaxation and search for lower states of the perfect supercell, in the DFT code (256 atoms): 47 s on one H200.", "DD-r²SCAN relaxation and search for lower states, in the DFT code, 2 runs (256 atoms): 59 to 73 s each on one H100.", "r²SCAN relaxation and search for lower states of the perfect supercell, in the DFT code (256 atoms): 158 s on 16 vCPUs (AMD EPYC).", "r²SCAN relaxation and search for lower states, in the DFT code, 2 runs (256 atoms): 261 to 512 s each on 16 vCPUs (AMD EPYC 9755)."]}